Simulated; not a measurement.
{"material": "amorphous Ge₂₇Ga₁₅Si₇Se₅₁", "family": "chalcogenide glasses", "design": {"Ge": 27, "As": 0, "Sb": 0, "Si": 7, "Ga": 15, "chalcogens": {"Se": 100}}, "nominal_atomic_percent": {"Ge": 27, "Ga": 15, "Si": 7, "Se": 51.0}, "method": "One small cell of this glass, which a learned potential quenched from the melt. r²SCAN-D3 in the DFT code relaxed the atoms without spin, in a cell whose volume the potential had set, and HSE06 was run on the result. A gap lies between a cell's highest filled and lowest empty levels at Γ. The gap without tail states leaves about four orbitals per hundred atoms out of each band. The formation energy is from the elements' crystals, with no correction. The quench is many orders of magnitude faster than any real melt's, and the glass has no hydrogen or pores, so a deposited film may be denser or lighter. This composition may crystallise or unmix when it is really melted. In tests r²SCAN-D3 lowered the potential's resting cells by 20 to 75 meV/atom, so the potential's structures are approximate.", "check_against_measurements": "None of these values has been checked against measurements.", "atoms_in_the_cell": {"Ga": 12, "Ge": 21, "Se": 40, "Si": 5}, "shows_crystalline_order": false, "formation_energy_ev_per_atom": -0.282, "r2scan_gap_ev": 0.882, "r2scan_gap_without_tail_states_ev": 1.653, "hse06_gap_ev": 1.22, "hse06_gap_without_tail_states_ev": 2.052, "relaxation": {"converged": true, "steps": 18, "energy_change_ev": -3.689, "largest_force_left_ev_per_angstrom": 0.049}, "structure_from_the_learned_potential": {"cubic_cell_side_angstrom": 12.79, "positions_angstrom": {"Ga": [[9.472, 9.964, 0.029], [1.954, 6.173, 7.813], [9.394, 0.913, 3.793], [0.531, 10.053, 12.276], [5.29, 4.803, 5.466], [0.322, 9.411, 8.098], [5.4, 7.806, 7.93], [11.858, 0.987, 11.7], [11.422, 3.333, 1.416], [2.065, 6.962, 10.781], [11.643, 11.835, 5.746], [2.385, 12.279, 7.042]], "Ge": [[3.775, 8.681, 6.239], [8.421, 4.995, 1.195], [8.099, 11.712, 2.977], [3.741, 2.006, 0.568], [6.327, 2.049, 0.873], [2.72, 8.927, 1.78], [11.747, 8.334, 1.879], [3.639, 4.093, 11.857], [9.608, 3.727, 10.973], [9.709, 11.547, 9.02], [8.76, 5.038, 7.592], [3.447, 3.296, 6.693], [8.39, 12.712, 10.82], [6.783, 9.539, 9.264], [2.426, 2.119, 4.702], [12.152, 11.365, 9.151], [4.226, 9.972, 4.104], [9.397, 9.499, 6.114], [12.658, 2.302, 5.05], [5.878, 0.205, 5.503], [7.665, 2.207, 11.47]], "Se": [[9.372, 12.063, 6.578], [10.0, 12.384, 12.614], [11.328, 2.474, 9.92], [1.728, 6.705, 2.112], [0.568, 10.348, 1.916], [6.952, 6.297, 6.6], [3.259, 3.381, 2.61], [8.664, 2.679, 7.292], [5.033, 6.604, 3.76], [3.216, 1.262, 8.478], [6.583, 10.718, 4.641], [12.189, 4.363, 3.51], [6.36, 12.313, 1.286], [0.17, 7.248, 9.171], [11.767, 0.294, 3.679], [9.099, 6.289, 3.185], [0.085, 0.258, 7.45], [3.36, 12.423, 4.823], [4.536, 12.055, 11.138], [2.723, 10.089, 8.007], [9.197, 9.15, 8.699], [0.756, 12.116, 10.976], [4.938, 5.814, 0.25], [6.285, 12.019, 7.93], [9.311, 9.688, 2.42], [6.598, 3.142, 4.201], [7.195, 9.298, 11.932], [10.703, 5.11, 12.731], [12.015, 9.454, 5.843], [0.284, 1.873, 0.696], [11.37, 8.637, 12.029], [10.7, 5.807, 6.448], [1.284, 3.939, 7.557], [8.928, 5.705, 9.829], [5.979, 2.665, 9.82], [9.186, 2.506, 1.825], [2.692, 8.972, 11.922], [3.948, 6.267, 9.25], [1.416, 4.927, 11.784], [2.03, 7.195, 5.709]], "Si": [[10.117, 4.755, 4.505], [5.179, 0.569, 9.365], [3.749, 5.653, 2.177], [8.744, 2.857, 5.0], [6.633, 11.514, 11.883]]}}, "structure_relaxed_by_dft": {"cubic_cell_side_angstrom": 12.79, "positions_angstrom": {"Ga": [[9.462, 9.937, 0.344], [2.222, 6.23, 7.359], [9.667, 1.05, 3.709], [0.453, 9.954, 12.325], [5.347, 5.099, 5.19], [0.37, 9.353, 8.029], [5.567, 8.074, 7.89], [11.798, 0.873, 11.904], [11.44, 3.482, 1.357], [2.212, 6.753, 10.457], [11.633, 11.78, 5.633], [2.327, 12.325, 7.302]], "Ge": [[3.99, 8.98, 6.149], [7.618, 4.425, 2.005], [8.251, 11.818, 3.199], [3.662, 1.535, 0.564], [6.134, 2.056, 1.1], [3.0, 8.864, 1.377], [11.912, 8.538, 2.273], [3.687, 3.558, 11.814], [9.425, 3.605, 11.149], [9.509, 12.05, 8.895], [8.607, 5.047, 7.615], [4.217, 3.23, 6.43], [8.35, 12.682, 11.092], [6.586, 9.852, 9.413], [2.529, 2.738, 4.683], [11.948, 11.205, 9.162], [4.179, 10.388, 4.031], [9.324, 9.346, 6.275], [12.749, 2.439, 5.115], [5.672, 0.474, 5.707], [7.439, 2.116, 11.726]], "Se": [[9.29, 11.875, 6.024], [9.887, 12.34, 0.174], [10.922, 2.074, 10.019], [1.844, 6.729, 1.771], [0.91, 10.353, 1.881], [6.991, 6.509, 6.472], [2.93, 3.471, 2.233], [8.494, 2.697, 7.295], [5.37, 6.515, 3.185], [2.856, 1.197, 8.936], [6.54, 10.889, 4.802], [12.252, 4.411, 3.565], [6.282, 12.305, 1.563], [0.367, 7.045, 8.797], [11.999, 0.29, 3.634], [9.12, 6.242, 3.19], [12.745, 0.115, 7.489], [3.223, 12.582, 5.048], [4.523, 12.019, 11.389], [2.751, 10.09, 8.03], [8.989, 9.54, 8.875], [0.581, 11.989, 11.015], [4.927, 5.488, 12.612], [6.119, 12.203, 8.021], [9.416, 9.667, 2.759], [6.838, 3.276, 4.145], [7.253, 9.267, 12.394], [10.696, 5.07, 12.514], [12.007, 9.394, 5.826], [0.304, 1.914, 0.748], [11.315, 8.5, 12.476], [10.664, 5.762, 6.617], [1.84, 3.893, 7.049], [8.609, 5.548, 9.885], [5.744, 2.717, 9.996], [9.313, 2.402, 1.69], [2.495, 8.894, 11.531], [4.112, 6.343, 8.938], [1.668, 4.488, 11.04], [2.429, 7.376, 5.345]], "Si": [[10.168, 4.859, 4.56], [4.904, 0.585, 9.564], [3.801, 5.572, 1.828], [8.916, 2.889, 5.057], [6.635, 11.484, 12.208]]}}, "run_times": ["a learned potential's quench at 0.5 K/ps in LAMMPS, 4 melts to a run, 4 runs (400 atoms): 4,908 to 6,961 s each on 4 vCPUs (AMD EPYC, Intel Xeon).", "a learned potential's quench of 6 small cells in LAMMPS (81 atoms): 269 s on 4 vCPUs (AMD EPYC).", "r²SCAN-D3 relaxation, 6 runs (78 to 82 atoms): 155 to 306 s each on 16 vCPUs (AMD EPYC, Intel Xeon).", "r²SCAN-D3 single point, 6 runs (78 to 82 atoms): 9 to 32 s each on 16 vCPUs (AMD EPYC, Intel Xeon).", "HSE06 single point, 6 runs (78 to 82 atoms): 24 to 44 s each on 16 vCPUs (AMD EPYC)."]}